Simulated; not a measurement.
{"formula": "SrZrZn4", "space_group": "P6/mmm", "property": "Bader charges", "method": {"name": "r²SCAN, with Bader's analysis of the density", "program": "our DFT code", "known_error": "In our tests on over 100 crystals, our DFT code's and VASP's mean charges of an element differed by 0.01 e in the median, and by about 0.3 e at most, in perchlorates, where our DFT code's match a calculation with all the electrons."}, "notes": ["A Bader charge is not an oxidation state: in a salt it's usually smaller, and in an alloy it also counts how the atoms share the space.", "Our own script averages the atoms' charges, and gives any maximum of the density on a bond between two like atoms of a non-metal or metalloid to those atoms.", "Electrons between the atoms, as in an electride, count as an atom's unless the density has a maximum there."], "values": {"mean_charges_e": {"Sr": 1.39, "Zr": 1.39, "Zn": -0.7}, "mean_basin_volumes_Å3": {"Sr": 21.3, "Zr": 15.8, "Zn": 21.9}}, "structure": {"cell": {"a": 4.385, "c": 7.477}, "sites": [["Sr", "1a", 0, 0, 0], ["Zr", "1b", 0, 0, 0.5], ["Zn", "4h", "1/3", "2/3", 0.3138]], "relaxed_in": "r²SCAN", "starting_structure": "a guess, made by putting other elements into another crystal's structure, and relaxing or resizing it with learned potentials"}, "ground_state": {"method": "r²SCAN", "program": "our DFT code", "energy_above_hull_meV_per_atom": 0, "magnetic_order": "none"}, "run_times": {"this_property": ["Our DFT code, r²SCAN single point with Bader charges (6 atoms, 847 k-points): 14 s on 4 vCPUs (AMD EPYC)."]}}